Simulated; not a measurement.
{"material": "Fddd Sc₂S₃(001) on F-43m ScNiBi(110)", "family": "junctions of semiconductors and insulators", "design": {"substrate": "ScNiBi", "film": "Sc2S3", "fit": 1}, "method": "One abrupt interface between two stoichiometric slabs in vacuum, at 0 K, with the film strained to the substrate. Indices are on the axes of each space group's standard setting. Each crystal was relaxed beforehand in r²SCAN+rVV10 in VASP. The learned potential PET-MAD ranked its faces and endings, and with D3 chose the arrangement, and but for magnetic metals and some other magnets set the film's thinning and inner displacements and each slab's far face, which DFT holds as they are. r²SCAN+rVV10 in our DFT code (PAW, 480 eV, dipole correction) relaxed up to 6 Å on each side of the interface, and the same atoms of each slab alone, for up to three pairs of endings. The values are those of the pair with the highest work of separation less the cost of its two cuts, which is the potential's less what the bare slabs gain in DFT. Band edges are those of the unstrained bulk crystals in HSE06, plus any spin–orbit shift from r²SCAN in VASP, lined up by the atoms' potentials in each slab's middle, and followed to the interface along any field there.", "check_against_measurements": {"summary": "The valence offsets were compared with published measurements on 103 pairs, whatever face was measured, and the conduction offsets on 40, many of them derived from measured gaps. They were 0.91 and 0.93 eV off (root mean square). Half of the valence offsets were within 0.38 eV, but 19 missed by over 1 eV, and the worst by 3.9 eV. Sorted afterwards, those with a face that is said to be made neutral by a partly filled plane, or with a warning of a field, did no better than predicting no change, and those with a gap of over 6 eV were about 1.2 eV off. The work and the dipole are unchecked. About a fifth of the library was added after this comparison: most of its magnets, ordered alloys and semimetals, every crystal of over 24 atoms, and those with Pr, Nd or a noble gas.", "properties": {"valence offset": {"bar": "missed, with a mean error in a change of 0.92 eV, against a bar of 0.35 and 1.76 for predicting no change", "least_change_taken_as_resolved": "0.95 eV"}, "conduction offset": {"bar": "missed, with a mean error in a change of 0.70 eV, against a bar of 0.35 and 1.42 for predicting no change", "least_change_taken_as_resolved": "0.95 eV"}}}, "known_limit": "Our DFT code often warns that a k-mesh, which is shifted off Γ, lacks the crystal's symmetry. For 107 bulk crystals with that warning, the HSE06 gaps were within 0.1 eV of VASP's. Its effect on the slabs is untested.", "warnings": ["Spin–orbit coupling may close or invert ScNiBi's gap, which these edges don't allow for, so they may be out by a few tenths of an eV.", "Nothing tests how far the two crystals would react in time, or whether this interface could be grown. Other faces, endings or oxygen contents can give very different values."], "caution": "Some of these results are doubtful; see the notes after them.", "substrate": {"formula": "ScNiBi", "space_group": "F-43m", "lattice_lengths_A": [6.195, 6.195, 6.195], "face": "(110)", "cells_in_the_ending": 1, "outer_planes_before_relaxing": "ScNiBi, ScNiBi at 2.2 Å", "on_the_relaxed_bare_face": "each element's outermost atom lies at a depth of 0.0 Å for Bi, 0.3 Å for Sc and 0.4 Å for Ni", "hse06_gap_eV": 0.2, "r2scan_rvv10_gap_without_spin_orbit_coupling_eV": 0.26, "spin_orbit_coupling_included": true, "bare_ionisation_energy_eV": 3.84, "bare_electron_affinity_eV": 3.63}, "film": {"formula": "Sc2S3", "space_group": "Fddd", "lattice_lengths_A": [7.385, 10.382, 22.053], "face": "(001)", "cells_in_the_ending": 1, "outer_planes_before_relaxing": "ScS₂, Sc₂S₂ at 1.8 Å", "on_the_relaxed_bare_face": "each element's outermost atom lies at a depth of 0.0 Å for S and 0.2 Å for Sc", "note": "The lattice lengths are the unstrained crystal's, and the bare levels the strained film's.", "hse06_gap_eV": 1.93, "r2scan_rvv10_gap_without_spin_orbit_coupling_eV": 1.31, "spin_orbit_coupling_included": false, "bare_ionisation_energy_eV": 6.12, "bare_electron_affinity_eV": 4.18}, "fit": "2 cells of Sc₂S₃(001) on 3 of ScNiBi(110), with [100] along [1-1-2], in 81.4 Å² and 179 atoms; the film is strained by +3.4% and +2.7% in the plane and −1.2% along its normal", "values": {"valence_offset_eV": -2.01, "conduction_offset_eV": -0.28, "work_of_separation_J_per_m2": 1.0, "shortest_distance_across_A": 2.26, "interface_dipole_eV": 0.27, "alignment": "a broken gap (type III), with the lower conduction edge in Sc₂S₃ and the higher valence edge in ScNiBi"}, "standard_errors": {"valence_offset_eV": 0.2, "conduction_offset_eV": 0.2, "interface_dipole_eV": 0.2}, "definitions": {"valence_offset_eV": "The film's valence edge less the substrate's.", "conduction_offset_eV": "The film's conduction edge less the substrate's.", "work_of_separation_J_per_m2": "The energy to part the interface into two relaxed slabs, with the film still strained.", "shortest_distance_across_A": "The shortest distance between an atom of the substrate and one of the film.", "interface_dipole_eV": "How far joining raises the film's levels against the substrate's, from where a common vacuum level puts them.", "standard_errors": "Rough allowances for tied endings, a field in a slab, charge in r²SCAN's bands or a semimetal's gap on the k-mesh. They aren't statistical, and leave out the method's own error."}, "search": ["the learned potential PET-MAD, with D3's dispersion, relaxed 32 placings, and has a work of separation of 1.14 J/m² for this one", "ScNiBi ends, before relaxing and in one cell of its face, in ScNiBi, ScNiBi at 2.2 Å", "Sc₂S₃ ends, before relaxing and in one cell of its face, in ScS₂, Sc₂S₂ at 1.8 Å"], "other_endings": [], "bonding": "shortest distance across 2.26 Å (S–Ni, the film's atom first); contacts within 1.17 times their covalent radii and 0.7 Å of both atoms' shortest: S–Ni 2.5 per nm² at 2.26–2.32 Å, S–Sc 4.9 per nm² at 2.60–2.78 Å, Sc–Ni 2.5 per nm² at 2.64–2.96 Å, Sc–Bi 2.5 per nm² at 2.81–2.87 Å", "structure": {"cell_A": [[4.381, 6.195, 0.0], [-8.761, 6.195, 0.0], [0.0, 0.0, 57.6]], "symbols": "Sc Ni Bi Sc Ni Bi Sc Ni Bi Sc Ni Bi Sc Ni Bi Sc Ni Bi Sc Ni Bi Sc Ni Bi Sc Ni Bi Sc Ni Bi Sc Ni Bi Sc Ni Bi Sc Ni Bi Sc Ni Bi Sc Ni Bi Sc Ni Bi Sc Ni Bi Sc Ni Bi Sc Ni Bi Sc Ni Bi Sc Ni Bi Sc Ni Bi Sc Ni Bi Sc Ni Bi Sc Ni Bi Sc Ni Bi Sc Ni Bi Sc Ni Bi Sc Ni Bi Sc Ni Bi Sc Ni Bi Sc Ni Bi Sc Ni Bi Sc S S Sc S S Sc S S Sc Sc S S Sc S S Sc S S Sc Sc S S Sc S S Sc S S Sc Sc S S Sc S S Sc S S Sc Sc S S Sc S S Sc S S Sc Sc S S Sc S S Sc S S Sc Sc S S Sc S S Sc S S Sc Sc S S Sc S S Sc S S Sc", "substrate_atoms": 99, "positions_from_the_learned_potential_A": [[-4.38, 6.3, 7.01], [-2.19, 7.84, 7.08], [-4.38, 3.16, 6.7], [-2.19, 9.29, 9.03], [-4.38, 10.83, 9.07], [-2.19, 6.18, 9.11], [-4.38, 6.2, 11.27], [-2.19, 7.75, 11.28], [-4.38, 9.29, 11.26], [-2.19, 9.29, 13.45], [-4.38, 10.84, 13.45], [-2.19, 6.2, 13.45], [-0.0, 6.2, 15.64], [-2.19, 7.74, 15.64], [-4.38, 9.29, 15.64], [-2.19, 9.29, 17.83], [-4.38, 4.65, 17.83], [-2.19, 6.2, 17.83], [-4.38, 6.2, 20.02], [-2.19, 7.74, 20.02], [-0.0, 9.29, 20.02], [-2.19, 9.29, 22.21], [-4.38, 10.84, 22.21], [-2.19, 6.2, 22.21], [-4.38, 6.22, 24.39], [-2.18, 7.74, 24.37], [-4.38, 9.31, 24.37], [-2.15, 9.31, 26.49], [-4.37, 10.9, 26.51], [-2.18, 6.17, 26.59], [-4.21, 6.28, 29.03], [-2.13, 7.79, 28.65], [-4.36, 9.2, 28.51], [-0.0, 0.11, 7.01], [-6.57, 7.84, 7.08], [-4.38, 9.36, 6.7], [-6.57, 9.29, 9.03], [0.0, 4.64, 9.07], [-6.57, 6.18, 9.11], [0.0, 0.0, 11.27], [-6.57, 7.75, 11.28], [0.0, 3.1, 11.26], [2.19, 3.1, 13.45], [0.0, 4.65, 13.45], [-6.57, 6.2, 13.45], [-4.38, 6.2, 15.64], [-6.57, 7.74, 15.64], [-0.0, 3.1, 15.64], [2.19, 3.1, 17.83], [-4.38, 10.84, 17.83], [-6.57, 6.2, 17.83], [0.0, 0.0, 20.02], [-6.57, 7.74, 20.02], [-4.38, 9.29, 20.02], [2.19, 3.1, 22.21], [0.0, 4.65, 22.21], [-6.57, 6.2, 22.21], [-0.02, 0.01, 24.43], [-6.58, 7.74, 24.39], [-0.02, 3.09, 24.37], [-6.58, 9.26, 26.51], [-0.03, 4.62, 26.54], [-6.54, 6.19, 26.67], [-4.33, 12.18, 29.03], [-6.56, 7.67, 28.87], [-0.06, 2.84, 28.53], [-0.0, 6.3, 7.01], [-2.19, 1.65, 7.08], [0.0, 3.16, 6.7], [-2.19, 3.09, 9.03], [-4.38, 4.64, 9.07], [2.19, 6.18, 9.11], [0.0, 6.2, 11.27], [-2.19, 1.55, 11.28], [-4.38, 3.1, 11.26], [-2.19, 3.1, 13.45], [-4.38, 4.65, 13.45], [2.19, 6.2, 13.45], [4.38, 6.2, 15.64], [2.19, 7.74, 15.64], [-0.0, 9.29, 15.64], [-2.19, 3.1, 17.83], [-0.0, 4.65, 17.83], [2.19, 6.2, 17.83], [-0.0, 6.2, 20.02], [2.19, 7.74, 20.02], [-0.0, 3.1, 20.02], [-2.19, 3.1, 22.21], [-4.38, 4.65, 22.21], [2.19, 6.2, 22.21], [0.02, 6.18, 24.43], [2.18, 7.71, 24.42], [-4.37, 3.1, 24.36], [-2.23, 3.03, 26.54], [-4.37, 4.71, 26.48], [2.14, 6.14, 26.73], [-0.26, 6.11, 29.12], [2.09, 7.54, 28.92], [-4.32, 3.2, 28.61], [-0.15, 5.97, 50.63], [-2.13, 7.4, 50.89], [1.84, 4.54, 50.9], [-3.43, 5.97, 49.21], [-1.2, 4.44, 49.07], [0.91, 7.51, 49.07], [-1.24, 9.07, 49.15], [2.0, 4.54, 47.36], [-2.29, 7.4, 47.36], [-0.15, 5.97, 47.23], [-3.43, 5.97, 45.49], [0.98, 7.41, 45.42], [-1.27, 4.54, 45.43], [-2.34, 2.87, 43.75], [-2.38, 7.45, 43.67], [2.1, 4.5, 43.67], [-0.14, 5.97, 43.6], [-1.37, 4.41, 41.92], [1.07, 7.53, 41.92], [-3.43, 5.97, 41.86], [-2.34, 2.88, 40.04], [2.16, 4.44, 39.98], [-2.46, 7.51, 39.98], [0.95, 2.87, 38.3], [1.01, 7.59, 38.22], [-1.29, 4.35, 38.22], [3.14, 5.97, 38.15], [-2.37, 7.64, 36.47], [2.07, 4.31, 36.47], [-2.33, 2.87, 36.41], [0.93, 2.88, 34.67], [-1.2, 4.31, 34.52], [0.93, 7.68, 34.49], [-0.09, 5.98, 32.86], [2.05, 4.38, 32.82], [-2.34, 7.55, 32.8], [-2.36, 2.93, 32.69], [1.08, 7.35, 30.97], [-1.15, 4.58, 31.09], [-1.54, 8.99, 30.98], [-6.72, 5.97, 50.63], [0.06, 1.21, 50.89], [-4.73, 4.54, 50.9], [3.14, 5.97, 49.21], [-3.39, 10.63, 49.07], [-5.66, 7.51, 49.07], [0.95, 2.88, 49.15], [-4.57, 4.54, 47.36], [-0.1, 1.21, 47.36], [-6.72, 5.97, 47.23], [3.14, 5.97, 45.49], [-5.59, 7.41, 45.42], [-3.46, 10.73, 45.43], [-4.53, 9.07, 43.75], [-0.19, 1.25, 43.67], [-4.47, 4.5, 43.67], [-6.71, 5.97, 43.6], [-3.56, 10.61, 41.92], [-5.5, 7.53, 41.92], [3.14, 5.97, 41.86], [-4.53, 9.07, 40.04], [-4.41, 4.44, 39.98], [-0.27, 1.31, 39.98], [-1.24, 9.07, 38.3], [-5.57, 7.59, 38.22], [-3.48, 10.55, 38.22], [-3.43, 5.97, 38.15], [-0.18, 1.44, 36.47], [-4.5, 4.31, 36.47], [-4.53, 9.07, 36.41], [-1.24, 9.06, 34.62], [-3.39, 10.51, 34.56], [-5.66, 7.63, 34.53], [-6.7, 5.94, 32.92], [-4.64, 4.3, 32.65], [-0.1, 1.4, 32.74], [-4.54, 9.09, 32.8], [-5.78, 7.41, 30.97], [-3.42, 10.75, 31.13], [0.99, 2.9, 31.16]], "relaxed_positions_A": [[-4.38, 6.3, 7.01], [-2.19, 7.84, 7.08], [-4.38, 3.16, 6.7], [-2.19, 9.29, 9.03], [-4.38, 10.83, 9.07], [-2.19, 6.18, 9.11], [-4.38, 6.2, 11.27], [-2.19, 7.75, 11.28], [-4.38, 9.29, 11.26], [-2.19, 9.29, 13.45], [-4.38, 10.84, 13.45], [-2.19, 6.2, 13.45], [0.0, 6.2, 15.64], [-2.19, 7.74, 15.64], [-4.38, 9.29, 15.64], [-2.19, 9.29, 17.83], [-4.38, 4.65, 17.83], [-2.19, 6.2, 17.83], [-4.38, 6.2, 20.02], [-2.19, 7.74, 20.02], [0.0, 9.29, 20.02], [-2.19, 9.29, 22.21], [-4.38, 10.84, 22.21], [-2.19, 6.2, 22.21], [-4.38, 6.22, 24.39], [-2.17, 7.75, 24.37], [-4.37, 9.31, 24.39], [-2.11, 9.34, 26.48], [-4.35, 10.91, 26.58], [-2.17, 6.18, 26.58], [-4.27, 6.24, 28.97], [-2.16, 7.78, 28.68], [-4.32, 9.15, 28.49], [-0.0, 0.11, 7.01], [-6.57, 7.84, 7.08], [-4.38, 9.36, 6.7], [-6.57, 9.29, 9.03], [0.0, 4.64, 9.07], [-6.57, 6.18, 9.11], [0.0, 0.0, 11.27], [-6.57, 7.75, 11.28], [0.0, 3.1, 11.26], [2.19, 3.1, 13.45], [0.0, 4.65, 13.45], [-6.57, 6.2, 13.45], [-4.38, 6.2, 15.64], [-6.57, 7.74, 15.64], [0.0, 3.1, 15.64], [2.19, 3.1, 17.83], [-4.38, 10.84, 17.83], [-6.57, 6.2, 17.83], [0.0, 0.0, 20.02], [-6.57, 7.74, 20.02], [-4.38, 9.29, 20.02], [2.19, 3.1, 22.21], [0.0, 4.65, 22.21], [-6.57, 6.2, 22.21], [-0.01, 0.01, 24.44], [-6.57, 7.75, 24.4], [-0.01, 3.1, 24.37], [-6.59, 9.31, 26.52], [-0.03, 4.63, 26.55], [-6.53, 6.21, 26.65], [-4.34, 12.23, 28.95], [-6.54, 7.72, 28.86], [-0.05, 2.88, 28.53], [-0.0, 6.3, 7.01], [-2.19, 1.65, 7.08], [0.0, 3.16, 6.7], [-2.19, 3.09, 9.03], [-4.38, 4.64, 9.07], [2.19, 6.18, 9.11], [0.0, 6.2, 11.27], [-2.19, 1.55, 11.28], [-4.38, 3.1, 11.26], [-2.19, 3.1, 13.45], [-4.38, 4.65, 13.45], [2.19, 6.2, 13.45], [4.38, 6.2, 15.64], [2.19, 7.74, 15.64], [0.0, 9.29, 15.64], [-2.19, 3.1, 17.83], [0.0, 4.65, 17.83], [2.19, 6.2, 17.83], [0.0, 6.2, 20.02], [2.19, 7.74, 20.02], [0.0, 3.1, 20.02], [-2.19, 3.1, 22.21], [-4.38, 4.65, 22.21], [2.19, 6.2, 22.21], [0.02, 6.19, 24.42], [2.19, 7.71, 24.42], [-4.36, 3.11, 24.35], [-2.22, 3.06, 26.55], [-4.35, 4.72, 26.49], [2.14, 6.16, 26.73], [-0.22, 6.09, 29.11], [2.11, 7.57, 28.94], [-4.3, 3.2, 28.62], [-0.17, 5.96, 50.62], [-2.16, 7.39, 50.87], [1.82, 4.53, 50.88], [-3.46, 5.96, 49.19], [-1.23, 4.43, 49.05], [0.89, 7.5, 49.05], [-1.27, 9.06, 49.14], [1.97, 4.53, 47.35], [-2.32, 7.39, 47.35], [-0.17, 5.96, 47.22], [-3.46, 5.96, 45.47], [0.95, 7.4, 45.41], [-1.3, 4.53, 45.41], [-2.36, 2.86, 43.73], [-2.41, 7.44, 43.66], [2.07, 4.49, 43.66], [-0.17, 5.96, 43.58], [-1.39, 4.4, 41.9], [1.05, 7.53, 41.9], [-3.46, 5.96, 41.84], [-2.36, 2.87, 40.02], [2.14, 4.43, 39.96], [-2.48, 7.5, 39.96], [0.93, 2.86, 38.28], [0.98, 7.58, 38.21], [-1.32, 4.34, 38.21], [3.11, 5.96, 38.14], [-2.39, 7.63, 36.46], [2.05, 4.3, 36.46], [-2.36, 2.86, 36.39], [0.91, 2.86, 34.64], [-1.21, 4.29, 34.53], [0.89, 7.67, 34.51], [-0.1, 5.97, 32.84], [2.02, 4.36, 32.82], [-2.36, 7.54, 32.81], [-2.38, 2.93, 32.67], [1.06, 7.35, 31.0], [-1.18, 4.58, 31.1], [-1.53, 8.97, 30.95], [-6.74, 5.96, 50.62], [0.03, 1.2, 50.87], [-4.75, 4.53, 50.88], [3.11, 5.96, 49.19], [-3.42, 10.63, 49.05], [-5.68, 7.5, 49.05], [0.92, 2.87, 49.14], [-4.6, 4.53, 47.35], [-0.13, 1.2, 47.35], [-6.74, 5.96, 47.22], [3.11, 5.96, 45.47], [-5.62, 7.4, 45.41], [-3.49, 10.72, 45.41], [-4.55, 9.06, 43.73], [-0.22, 1.24, 43.66], [-4.5, 4.49, 43.66], [-6.74, 5.96, 43.58], [-3.58, 10.6, 41.9], [-5.52, 7.53, 41.9], [3.11, 5.96, 41.84], [-4.55, 9.06, 40.02], [-4.43, 4.43, 39.96], [-0.29, 1.3, 39.96], [-1.26, 9.06, 38.28], [-5.59, 7.58, 38.21], [-3.51, 10.54, 38.21], [-3.46, 5.96, 38.14], [-0.2, 1.43, 36.46], [-4.52, 4.3, 36.46], [-4.55, 9.06, 36.39], [-1.26, 9.05, 34.58], [-3.44, 10.48, 34.53], [-5.69, 7.6, 34.54], [-6.76, 5.93, 32.88], [-4.68, 4.3, 32.68], [-0.14, 1.37, 32.79], [-4.58, 9.03, 32.76], [-5.81, 7.39, 30.98], [-3.48, 10.71, 31.06], [0.95, 2.87, 31.16]], "largest_force_eV_per_A": 0.027}, "notes_on_the_results": {"warnings": ["In r²SCAN's narrower gaps the two crystals' bands overlap, so charge that passes between them may make the offsets too small."]}, "run_times": ["structure search with the learned potential PET-MAD and D3 (179 atoms): 243 s on 16 vCPUs (AMD EPYC).", "r²SCAN+rVV10 potentials and edges of a bulk crystal in our DFT code, 2 runs (3 to 20 atoms): 6 to 10 s each on 16 vCPUs (AMD EPYC).", "HSE06 band edges of a bulk crystal in our DFT code (3 atoms): 7 s on 16 vCPUs (AMD EPYC).", "HSE06 band edges of a bulk crystal in our DFT code (20 atoms): 10 s on 60 vCPUs (AMD EPYC).", "r²SCAN+rVV10 relaxation of a slab in our DFT code, 3 runs (80 to 179 atoms): 47 to 979 s each on 16 vCPUs (AMD EPYC, Intel Xeon).", "r²SCAN+rVV10 single point of a slab in our DFT code, 3 runs (80 to 179 atoms): 52 to 593 s each on 16 vCPUs (AMD EPYC, Intel Xeon)."]}